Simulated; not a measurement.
{"material": "amorphous Sb₁₀As₉Si₅S₇₆", "family": "chalcogenide glasses", "design": {"Ge": 0, "As": 9, "Sb": 10, "Si": 5, "Ga": 0, "chalcogens": {"S": 100}}, "nominal_atomic_percent": {"Sb": 10, "As": 9, "Si": 5, "S": 76.0}, "method": "One small cell of this glass. Two learned potentials were used, both NEPs fitted to r²SCAN-D3. The second is the first, fitted further with 1,739 structures of Sb with S, Se or Te. The second quenched this cell from the melt, at the density of its own larger glasses. The first's quench, which is also among the runs, only gave the glass's own record its density. r²SCAN-D3 in the DFT code relaxed the atoms without spin, with the volume held, and HSE06 was run on the result. A gap lies between a cell's highest filled and lowest empty levels at Γ. The gap without tail states leaves about four orbitals per hundred atoms out of each band. The formation energy is from the elements' crystals, with no correction. The quench is many orders of magnitude faster than any real melt's, and the glass has no hydrogen or pores, so a deposited film may be denser or lighter. This composition may crystallise or unmix when it is really melted. The potentials' structures are approximate, which can leave the gaps a little too narrow, and the second's haven't been compared with measurements. No glass with Sb and without Ge was compared with measurements.", "check_against_measurements": "None of these values has been checked against measurements.", "atoms_in_the_cell": {"As": 7, "S": 60, "Sb": 7, "Si": 4}, "shows_crystalline_order": false, "formation_energy_ev_per_atom": -0.117, "r2scan_gap_ev": null, "r2scan_gap_without_tail_states_ev": 2.175, "hse06_gap_ev": null, "hse06_gap_without_tail_states_ev": 2.843, "relaxation": {"converged": true, "largest_force_left_ev_per_angstrom": 0.042}, "structure_from_the_learned_potential": {"cubic_cell_side_angstrom": 12.903, "positions_angstrom": {"As": [[0.802, 2.209, 10.406], [10.331, 5.587, 9.033], [7.766, 2.165, 12.207], [3.415, 11.331, 9.56], [8.423, 12.571, 7.75], [6.765, 7.564, 5.058], [12.181, 12.13, 9.563]], "S": [[12.796, 0.384, 11.373], [1.602, 11.211, 3.461], [5.474, 4.452, 12.802], [7.116, 6.913, 11.206], [8.383, 6.526, 8.291], [3.356, 12.344, 3.392], [5.951, 3.445, 9.711], [9.714, 10.677, 2.393], [3.676, 12.685, 11.423], [5.368, 8.732, 8.465], [2.036, 12.709, 8.299], [12.447, 7.804, 4.681], [2.764, 12.421, 6.383], [3.798, 8.105, 11.674], [1.618, 10.066, 10.213], [8.959, 11.262, 0.467], [3.863, 2.6, 6.673], [8.393, 0.719, 4.484], [2.458, 9.176, 6.263], [12.032, 8.525, 1.406], [11.135, 0.961, 8.466], [1.055, 8.571, 0.809], [11.679, 10.508, 2.197], [3.136, 4.38, 7.302], [10.759, 4.807, 6.923], [0.836, 4.643, 4.573], [5.902, 5.949, 3.674], [7.377, 0.581, 10.559], [7.029, 11.924, 0.673], [4.574, 2.963, 4.738], [7.087, 0.968, 1.234], [8.719, 4.174, 1.391], [5.157, 9.73, 3.29], [3.431, 0.233, 1.549], [2.937, 11.652, 0.143], [5.65, 1.443, 9.773], [10.002, 5.15, 0.08], [12.134, 8.453, 8.115], [0.64, 2.315, 2.016], [12.614, 2.376, 8.405], [7.547, 3.86, 6.056], [7.096, 9.18, 3.489], [9.763, 3.859, 3.113], [10.239, 11.348, 10.412], [4.428, 8.677, 1.685], [9.209, 12.141, 5.607], [6.408, 6.286, 0.108], [11.58, 1.842, 5.138], [12.393, 11.331, 6.054], [8.915, 6.848, 4.817], [12.569, 3.931, 11.451], [4.626, 5.769, 6.837], [6.299, 11.702, 7.376], [9.394, 3.724, 9.864], [2.596, 5.44, 1.579], [2.524, 8.219, 10.081], [10.001, 1.656, 12.42], [6.776, 9.708, 7.348], [4.597, 4.356, 10.971], [9.403, 10.72, 8.645]], "Sb": [[1.002, 2.204, 4.458], [10.375, 1.407, 3.087], [5.918, 9.105, 10.863], [0.276, 4.744, 2.166], [2.428, 7.605, 2.711], [11.041, 9.279, 6.064], [0.861, 7.307, 6.689]], "Si": [[1.477, 10.897, 5.596], [10.513, 3.528, 11.644], [5.679, 4.662, 5.319], [8.834, 5.532, 6.466]]}}, "structure_relaxed_by_dft": {"cubic_cell_side_angstrom": 12.903, "positions_angstrom": {"As": [[0.873, 2.321, 10.877], [10.667, 5.724, 9.369], [7.832, 1.968, 0.224], [3.124, 10.626, 8.322], [8.071, 12.725, 7.676], [6.253, 6.795, 5.149], [11.972, 12.36, 9.573]], "S": [[0.083, 0.329, 11.468], [1.341, 11.72, 2.635], [6.077, 5.108, 0.709], [7.631, 6.931, 11.333], [8.942, 7.051, 8.682], [3.32, 12.457, 2.108], [5.647, 3.734, 10.625], [9.252, 9.475, 1.844], [4.326, 11.605, 10.144], [5.754, 8.383, 8.192], [1.637, 12.184, 7.627], [11.75, 7.693, 4.379], [2.435, 12.527, 5.754], [4.165, 7.906, 11.32], [1.709, 9.338, 9.509], [8.011, 10.369, 0.381], [3.484, 2.254, 7.886], [9.335, 1.686, 5.17], [2.044, 9.229, 5.306], [11.858, 8.672, 0.095], [11.197, 1.427, 8.809], [0.821, 9.399, 12.722], [11.104, 10.139, 1.475], [2.642, 4.005, 7.272], [10.815, 4.897, 7.235], [1.597, 5.424, 4.065], [5.807, 4.662, 4.381], [7.29, 0.858, 11.231], [6.746, 11.664, 1.343], [4.976, 2.031, 6.442], [7.742, 0.411, 1.966], [9.125, 4.268, 2.313], [4.906, 9.342, 3.358], [3.18, 0.045, 0.203], [3.697, 11.087, 12.0], [5.449, 1.708, 10.784], [9.798, 5.205, 0.596], [11.886, 9.01, 7.568], [1.064, 2.714, 1.915], [0.066, 2.427, 8.743], [7.527, 4.035, 7.48], [6.541, 8.124, 3.35], [10.666, 4.076, 3.66], [9.918, 11.756, 10.394], [4.077, 9.016, 1.512], [8.653, 12.667, 5.471], [6.726, 7.032, 0.283], [12.876, 2.361, 5.441], [12.048, 11.495, 4.903], [8.532, 6.655, 5.204], [12.558, 3.985, 11.96], [4.261, 5.284, 7.524], [6.153, 11.565, 7.15], [9.459, 3.996, 10.276], [2.124, 6.123, 0.573], [2.909, 7.673, 9.737], [10.079, 1.711, 12.854], [6.819, 9.619, 6.948], [4.657, 4.528, 12.27], [9.14, 10.924, 8.69]], "Sb": [[2.006, 2.999, 4.194], [11.346, 1.661, 3.682], [6.35, 8.936, 10.544], [0.335, 5.078, 1.905], [1.769, 8.193, 1.816], [10.629, 9.527, 5.566], [0.433, 7.535, 6.22]], "Si": [[1.214, 11.095, 4.702], [10.459, 3.66, 12.118], [5.692, 4.074, 6.407], [8.84, 5.682, 7.055]]}}, "notes_on_the_results": {"why_null": "Values of r2scan_gap_ev and hse06_gap_ev that aren't known to be sound are left out."}, "run_times": ["the first learned potential's quench at 0.5 K/ps in LAMMPS, 4 melts to a run, 4 runs (400 atoms): 6,314 to 6,529 s each on 4 vCPUs (AMD EPYC).", "the second learned potential's quench at 0.5 K/ps in LAMMPS, 16 melts to a run: 5,709 s on 16 vCPUs (AMD EPYC).", "the second learned potential's quench of small cells in LAMMPS, 6 cells to a run: 131 s on 8 vCPUs (AMD EPYC).", "r²SCAN-D3 relaxation of the atoms in the DFT code, 6 cells to a run: 441 s on 16 vCPUs (Intel Xeon).", "HSE06 single point, 6 cells to a run: 129 s on 16 vCPUs (Intel Xeon).", "r²SCAN-D3 single point, 6 cells to a run: 76 s on 16 vCPUs (Intel Xeon)."]}